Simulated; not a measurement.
{"title": "A molecule breaks one of a surface atom's bonds (the etchant: HF; the proton's relay: none; the surface: 4H-SiC(000-1), with one F on each top C atom; the site: 1; the bond: to *Si (a back bond), with H going to the reacting atom; the atom's end groups: F₂; the atom's bonds to the solid: 2; the earlier steps: 1 × F₂)", "sort": "a molecule breaks one of a surface atom's bonds", "series": [{"series": "A molecule breaks one of a surface atom's bonds (the etchant: HF; the proton's relay: none; the atom's end groups: F₂; the atom's bonds to the solid: 2; the earlier steps: 1 × F₂; the kind of bond: one to the solid)", "what_changes": "the surface and its site, and where an atom has unlike bonds the one that breaks", "here": "4H-SiC(000-1), with one F on each top C atom; site 1; (*Si)₂CF₂; bond to *Si (a back bond), with H going to the reacting atom"}, {"series": "A molecule breaks one of a surface atom's bonds (the etchant: HF; the proton's relay: none; the surface: 4H-SiC(000-1), with one F on each top C atom; the site: 1; the atom's end groups at first: F; the kind of bond: one to the solid; the earlier steps' gas: F₂)", "what_changes": "the number of earlier steps on that atom", "here": "1, (*Si)₂CF₂, bond to *Si (a back bond), with H going to the reacting atom"}], "method": "The structures were to be converged with r²SCAN+rVV10 on a slab, in VASP 6.6.1, after any search for them with a learned potential.", "no_result": "An earlier step's product didn't relax, or didn't hold together, in DFT. ", "run_times": ["r²SCAN+rVV10 relaxation in VASP, with the learned potential PET-MAD choosing the steps (120 atoms): 377 s on 16 vCPUs (AMD EPYC).", "r²SCAN+rVV10 single point in VASP, after a rough start in RPBE, 3 runs (120 to 122 atoms): 210 to 1,023 s each on 32 vCPUs (AMD EPYC).", "search for the lowest product with the learned potential PET-MAD and D3(BJ) (122 atoms): 343 s on 16 vCPUs (AMD EPYC).", "r²SCAN+rVV10 relaxation in VASP, with the learned potential PET-MAD choosing the steps, 2 runs (120 to 122 atoms): 251 to 548 s each on 32 vCPUs (AMD EPYC).", "r²SCAN+rVV10 relaxation of a molecule in VASP, with the learned potential PET-MAD choosing the steps (2 atoms): 123 s on 8 vCPUs (AMD EPYC).", "r²SCAN+rVV10 single point of a molecule in VASP, after a rough start in RPBE (2 atoms): 95 s on 8 vCPUs (AMD EPYC)."]}